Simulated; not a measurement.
{"formula": "Mg4NiGa3", "space_group": "Pmm2", "property": "plasma frequency and Fermi velocity", "method": {"name": "r²SCAN", "program": "The DFT code and BoltzTraP2 26.3.1", "known_error": "In our tests on 28 metals, its plasma frequencies missed the measured ones by 13% in the median and were mostly too high, most of all in the magnets Fe and FeSn, at 1.7 and 2.6 times the measured."}, "notes": ["BoltzTraP2 interpolated the bands from 1610 irreducible k-points. The sums over the Fermi surface are at 300 K, without spin–orbit coupling. The plasma frequency is Drude's, unscreened. All electrons are taken to have one mean free path λ, which isn't calculated. Correlations that make electrons heavier are left out."], "values": {"plasma_frequency_eV": 5.49, "rms_fermi_velocity_1e5_m_per_s": 8.11, "resistivity_times_mean_free_path_1e-16_ohm_m2": 14.6, "lowest_plasma_frequency_eV": 3.27, "highest_plasma_frequency_eV": 6.84, "resistivity_times_mean_free_path_along_best_axis_1e-16_ohm_m2": 10.8, "resistivity_times_mean_free_path_along_worst_axis_1e-16_ohm_m2": 31.8}, "structure": {"cell": {"a": 3.319, "b": 4.17, "c": 10.245}, "sites": [["Mg", "1a", 0, 0, 0], ["Mg", "1b", 0, 0.5, 0.346], ["Mg", "1c", 0.5, 0, 0.5344], ["Mg", "1d", 0.5, 0.5, 0.832], ["Ni", "1a", 0, 0, 0.7378], ["Ga", "1b", 0, 0.5, 0.6196], ["Ga", "1c", 0.5, 0, 0.254], ["Ga", "1d", 0.5, 0.5, 0.106]], "relaxed_in": "r²SCAN", "starting_structure": "a guess, made by putting other elements into a known structure and scaling its cell"}, "ground_state": {"method": "r²SCAN", "program": "dft", "energy_above_hull_meV_per_atom": 78, "magnetic_order": "none"}, "notes_on_the_results": {"notes": ["The plasma frequency is 6.84 eV along a, 5.74 along b and 3.27 along c, with a root mean square of 5.49. On their own k-mesh, these sums have 0.31 states per eV and atom at the Fermi level.", "The resistivity times λ is 10.8 × 10⁻¹⁶ Ω m² along a, 12.4 along b and 31.8 along c, with a harmonic mean of 14.6."]}, "run_times": {"this_property": ["r²SCAN single point with band energies (8 atoms, 324 k-points, bands at 100 k-points): 23 s on 4 vCPUs (AMD EPYC).", "r²SCAN single point with band energies, 6 runs (8 atoms, 324 k-points): from 10 s (bands at 264 k-points) to 38 s (bands at 1,610 k-points) on 16 vCPUs (AMD EPYC), summing to 1.9 min.", "BoltzTraP2, band interpolation and Boltzmann transport, 4 runs (8 atoms): from 8 s (6 bands, 100 irreducible k-points) to 22 s (7 bands, 1,610 irreducible k-points) on 4 vCPUs (AMD EPYC), summing to 52 s.", "Together these used 35 vCPU-minutes."]}}